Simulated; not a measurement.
{"formula": "Fr3GaO3", "space_group": "C2/m", "property": "effective masses", "method": {"name": "r²SCAN+rVV10 without spin–orbit coupling or phonons, as the bare bands' conductivity masses, averaged over each edge's carriers at 300 K", "program": "The DFT code and BoltzTraP2 26.3.1"}, "notes": ["A carrier's mass is the harmonic mean over directions.", "The distance to the next band is the least at one k-point, among the states within 0.1 eV of the edge.", "Spin–orbit coupling on its heavy atoms can change the masses markedly.", "Coordinates of k are in the reciprocal axes of the conventional cell.", "The remaining notes are on the crystal's structure and ground state.", "Nearly all the compounds of Fr from which the hull is built are copies of like elements' compounds, so a missing competing phase is likelier than usual.", "The gap in r²SCAN+rVV10 is typically 20 to 30% too narrow, by our tests."], "caution": "Some of these results are doubtful; see the notes after them.", "values": {"electron_mass_mₑ": 0.26, "electron_masses_by_direction_mₑ": {"at 5° from [10−1]": 0.3, "across that direction": 0.25}, "electron_density_of_states_mass_mₑ": 0.26, "effective_density_of_conduction_states_at_300_K_per_cm3": 3.3e+18, "conduction_bottom_at": "Γ", "distance_to_the_next_conduction_band_eV": 1.45, "hole_mass_mₑ": 13, "hole_masses_by_direction_mₑ": {"at 12° from the normal to the ab plane": 9.6, "along b": 15, "at 12° from a": 19}, "hole_density_of_states_mass_mₑ": 15, "effective_density_of_valence_states_at_300_K_per_cm3": 1.4e+21, "valence_top_at": "Γ", "distance_to_the_next_valence_band_eV": 0.0}, "structure": {"cell": {"a": 7.779, "b": 12.374, "c": 7.446, "beta": 106.86}, "sites": [["Fr", "4g", 0, 0.2063, 0], ["Fr", "4h", 0, 0.2565, 0.5], ["Fr", "4i", 0.3744, 0, 0.1681], ["Ga", "4i", 0.152, 0, 0.6542], ["O", "4i", 0.1038, 0, 0.3844], ["O", "8j", 0.2341, 0.3771, 0.2287]], "relaxed_in": "r²SCAN+rVV10", "starting_structure": "a guess, made by putting other elements into another crystal's structure, with its cell estimated from like compounds, by learned potentials and a fit to DFT's volumes"}, "ground_state": {"method": "r²SCAN+rVV10", "program": "dft", "energy_above_hull_meV_per_atom": 0, "magnetic_order": "none"}, "notes_on_the_results": {"notes": ["With spin–orbit coupling the valence top is at a point near k = (0.77, 0.02, −0.33), so the holes' masses may differ from these."], "on_the_method": {"known_error": "We have no test on bands as narrow as its holes', whose masses depend strongly on the functional, and whose real carriers often hop as small polarons, while in our tests the electrons' masses of 12 semiconductors were 8% off HSE06's."}}, "run_times": {"this_property": ["r²SCAN+rVV10 single point with band energies, 6 runs (14 atoms, 30 k-points): from 18 s (bands at 55 k-points) to 86 s (bands at 289 k-points) on 16 vCPUs (Intel Xeon), summing to 5.3 min.", "BoltzTraP2, band interpolation and Boltzmann transport (14 atoms, 10 bands, 697 irreducible k-points): 27 s on 4 vCPUs (Intel Xeon).", "Together these used 87 vCPU-minutes."]}}